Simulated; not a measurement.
{"subject": "Segregation of C to the Σ3 (111)[1-10] symmetric tilt boundary of W (bcc)", "series": ["Guests at the Σ3 (111)[1-10] symmetric tilt boundary of W (bcc), in which the guest changes", "C at the grain boundaries of W (bcc), in which the boundary changes", "C at the Σ3 (111)[1-10] symmetric tilt boundary of bcc metals, in which the host changes"], "method": "Plane-wave PAW r²SCAN, at a cutoff of 390 eV, with no spin–orbit coupling, zero-point energy or entropy. The periodic cell has 120 sites and one guest for every 0.70 nm² of the boundary, 9.0 Å from its images. Its size is fixed, and its second boundary, whose atoms are held, is 14.1 Å away. The learned potential PET-MAD proposed forms at the boundary from 39 starts. r²SCAN relaxed 4 of those forms, mostly the likeliest to be lowest. The perfect crystal, in a cell of 128 sites, was searched likewise. The starts had the guest both on sites and in holes, and an atom that it replaces goes to the perfect crystal. A guest beside a vacancy wasn't tried, and a large one may lie lower there. Relaxations ran to 0.015 eV/Å, looser than the program's default, on 6 k-points with a Gaussian smearing of 0.25 eV. Each energy is a single point on 30 k-points, at a smearing of 0.15 eV, with a search for lower electronic states, extrapolated to no smearing. In those the program solves a few k-points and interpolates to the rest, which isn't its default, and the search's trials take a coarser mesh. The other cells' meshes are about as dense. The other methods are such single points on r²SCAN's lowest structures, scaled to their own volume of W: PBEsol (390 eV, lengths × 0.9952) and RPBE (390 eV, lengths × 1.0091). Neighbours are an element's atoms up to 1.25 times as far as its nearest. A segregation energy is a form's energy less that of the guest's lowest form in the perfect crystal, so a negative one means that the boundary binds it. Whether the guest would dissolve or precipitate isn't tested.", "known_errors": "In our tests on 14 cases in metals, twice the area moved the lowest segregation energy by 0.04 eV on average (6% of the mean size, and at most 0.20 eV), and the change in the work of separation by 0.05 eV on average (5% of the mean size, and at most 0.39 eV). Harder searches on other potentials found a form over 0.05 eV lower, in the bulk or at the boundary, in none of 40 random cases, and on the faces in 1 of 40.", "lab_check": "This sort missed its lab check, of segregation energies in metals. Differences between guests' enthalpies in one metal were off by 0.43 eV, or 139% of their measured size. The median of three of our higher-energy boundaries stood for a polycrystal. Ours is the lowest site's energy at 0 K, while a measurement is made hot, and averages over many sites.", "clean_boundary": {"method": "r²SCAN", "crystal": "bcc", "sigma": 3, "disorientation_deg": 60.0, "energy_J_m2": 2.584, "excess_volume_A": 0.36, "work_of_separation_J_m2": 5.09, "roomiest_hole_radius_A": 2.16, "roomiest_hole_radius_in_the_bulk_A": 1.77, "repeat_in_coincidence_cells": 1, "found_by": "A search of 3,312 trials on interatomic potentials, ranked by the learned PET-MAD, varied the grains' slide, the boundary's number of atoms and its repeat, at the crystal's composition. r²SCAN relaxed the lowest candidates, and this is the lowest of those that ended soundly, or the simplest that ties with it. Another form lies within 3% of its energy."}, "in_the_perfect_crystal": [{"form": "interstitial", "r²SCAN": {"nearest_site_of_the_clean_cell_A": 1.58, "guest_to_neighbours_A": {"W": [1.93, 1.93, 2.2, 2.2, 2.2, 2.2]}, "guest_Voronoi_volume_A3": 9.3, "largest_move_of_the_host_A": 0.35, "guest_Bader_charge_e": -1.72}}, {"form": "in place of W", "r²SCAN": {"site_without_the_guest": {"neighbours": "14 W at a mean 2.92 Å", "Voronoi_volume_A3": 15.9}, "guest_off_that_site_A": 1.31, "guest_to_neighbours_A": {"W": [2.12, 2.14, 2.14, 2.14, 2.14]}, "guest_Voronoi_volume_A3": 13.2, "largest_move_of_the_host_A": 0.26, "guest_Bader_charge_e": -1.48, "above_the_lowest_eV": 1.44}}], "at_the_boundary": [{"form": "interstitial, on the plane", "such_places_per_nm2": 17.25, "r²SCAN": {"nearest_site_of_the_clean_cell_A": 2.04, "guest_to_neighbours_A": {"W": [2.15, 2.15, 2.16, 2.16, 2.17, 2.17]}, "guest_Voronoi_volume_A3": 10.7, "largest_move_of_the_host_A": 0.13, "guest_Bader_charge_e": -1.64, "segregation_energy_eV": -3.19}}, {"form": "interstitial, 2.7 Å from the plane", "such_places_per_nm2": 34.49, "r²SCAN": {"nearest_site_of_the_clean_cell_A": 1.18, "guest_to_neighbours_A": {"W": [2.14, 2.15, 2.16, 2.16, 2.19, 2.21]}, "guest_Voronoi_volume_A3": 10.9, "largest_move_of_the_host_A": 1.21, "guest_Bader_charge_e": -1.62, "segregation_energy_eV": -2.6}}, {"form": "interstitial, 1.1 Å from the plane", "such_places_per_nm2": 34.49, "r²SCAN": {"nearest_site_of_the_clean_cell_A": 1.63, "guest_to_neighbours_A": {"W": [1.95, 1.97, 2.15, 2.16, 2.21]}, "guest_Voronoi_volume_A3": 11.5, "largest_move_of_the_host_A": 0.34, "guest_Bader_charge_e": -1.53, "segregation_energy_eV": -1.56}}], "lowest_form": {"segregation_energy_eV": {"r²SCAN": -3.19, "PBEsol": -3.11, "RPBE": -2.89}, "agreement": "The methods agree on the sign. In r²SCAN, PBEsol and RPBE the boundary binds the guest. They span 0.30 eV, or 9% of the largest."}, "cohesion": {"method": "The cell is parted at the weakest cut that was found for the clean boundary (others may be as weak) by 13 Å of vacuum, with a dipole correction, and relaxed. The change in the work of separation is the guest's energy on the faces less that in its lowest form at the boundary (Rice and Wang's measure), so a positive one strengthens it and a negative one embrittles it. This is ideal brittle parting, with no plasticity, and it matters only as far as the guest gathers there. r²SCAN relaxed 1 of the potential's forms on the faces.", "lab_check": "This sort passed its lab check, of the sign of a guest's effect on cohesion in metals. Most of those measurements are loose, and the size of the change is unchecked.", "with_the_guest_in_its_lowest_form_on_or_just_under_either_face": {"form": "added, 0.4 Å beyond the outermost plane of a face", "r²SCAN": {"guest_to_neighbours_A": {"W": [2.08, 2.08, 2.08, 2.16]}, "largest_move_of_the_host_A": 0.23, "guest_Bader_charge_e": -1.41, "change_in_work_function_eV": -0.03, "segregation_energy_eV": -2.09}, "change_in_work_of_separation_eV_per_guest": {"r²SCAN": 1.1, "PBEsol": 1.2, "RPBE": 0.97}, "at_this_coverage": {"r²SCAN": {"J_m2": 0.25, "percent_of_the_clean_work": 5.0}}, "agreement": "The methods agree on the sign. In r²SCAN, PBEsol and RPBE it raises the work of separation of the boundary. They span 0.23 eV, or 19% of the largest."}, "with_the_guest_left_where_that_cut_finds_it": "the same form"}, "structure": {"about": "The lowest form at the boundary, relaxed in r²SCAN, in Å, from the guest outwards. The boundary is normal to z.", "cell": [[8.963, 0.0, 0.0], [4.482, 7.762, 0.0], [0.0, 0.0, 28.16]], "atoms": "C 0.00 0.00 0.00; W -0.82 0.48 -1.93; W -0.82 0.48 1.93; W 1.51 -0.87 1.28; W 1.51 -0.87 -1.28; W -0.87 -1.99 0.00; W 1.29 1.75 0.00; W -3.12 -0.80 -1.25; W -3.12 -0.80 1.25; W -0.87 3.10 -1.25; W -0.87 3.10 1.25; W -3.11 1.80 0.00; W -0.84 -2.10 -2.90; W -0.84 -2.10 2.90; W 1.40 1.78 -2.90; W 1.40 1.78 2.90; W 1.39 -3.40 -2.00; W 1.39 -3.40 2.00; W 3.64 0.50 -2.00; W 3.64 0.50 2.00; W 1.39 -0.80 -3.88; W 1.39 -0.80 3.88; W -3.09 1.79 -2.91; W -3.09 1.79 2.91; W -0.84 0.49 -4.75; W -0.84 0.49 4.76; W 3.61 3.09 1.24; W 3.62 3.09 -1.24; W -3.07 -0.79 -3.86; W -3.07 -0.79 3.86; W -0.85 3.06 -3.86; W -0.85 3.06 3.86; W -3.09 -3.39 -2.00; W -3.09 -3.39 2.00; W -5.30 -2.11 0.00; W 1.40 -3.39 -4.75; W 1.40 -3.39 4.75; W 3.64 0.49 -4.75; W 3.64 0.49 4.75; W -0.84 -2.10 -5.66; W -0.84 -2.10 5.66; W 1.40 1.79 -5.66; W 1.40 1.79 5.66; W 3.64 3.08 -3.86; W 3.64 3.08 3.86; W -5.31 -2.11 -2.92; W -5.31 -2.11 2.92; W -3.08 -3.39 -4.75; W -3.08 -3.39 4.75; W -3.08 1.79 -5.66; W -3.08 1.79 5.66; W 1.40 -0.80 -6.59; W 1.40 -0.80 6.60; W -3.08 -0.80 -6.59; W -3.08 -0.80 6.59; W -0.84 3.08 -6.59; W -0.84 3.08 6.59; W -0.84 0.49 -7.49; W -0.84 0.49 7.49; W -5.32 -2.10 -5.66; W -5.32 -2.10 5.66; W 3.64 3.08 -6.59; W 3.64 3.08 6.59; W 1.40 -3.39 -7.49; W 1.40 -3.39 7.50; W 3.64 0.49 -7.50; W 3.64 0.49 7.50; W -0.84 -2.10 -8.42; W -0.84 -2.10 8.42; W 1.40 1.78 -8.42; W 1.40 1.78 8.42; W -3.08 -3.39 -7.50; W -3.08 -3.39 7.50; W -3.08 1.78 -8.42; W -3.08 1.78 8.43; W 1.40 -0.80 -9.33; W 1.40 -0.80 9.34; W -3.08 -0.80 -9.33; W -3.08 -0.80 9.34; W -0.84 3.08 -9.33; W -0.84 3.08 9.33; W -5.32 -2.10 -8.42; W -5.32 -2.10 8.43; W -0.84 0.49 -10.22; W -0.84 0.49 10.22; W 3.64 3.08 -9.33; W 3.64 3.08 9.33; W 1.40 -3.39 -10.22; W 1.40 -3.39 10.22; W 3.64 0.49 -10.22; W 3.64 0.49 10.22; W -3.08 -3.39 -10.22; W -3.08 -3.39 10.22; W -0.84 -2.10 -11.18; W -0.84 -2.10 11.18; W 1.40 1.79 -11.18; W 1.40 1.79 11.18; W -3.08 1.78 -11.18; W -3.08 1.78 11.18; W 1.40 -0.80 -12.08; W 1.40 -0.80 12.08; W -3.08 -0.80 -12.08; W -3.08 -0.80 12.08; W -0.84 3.08 -12.08; W -0.84 3.08 12.08; W -5.32 -2.10 -11.18; W -5.32 -2.10 11.18; W -0.84 0.49 -12.84; W -0.84 0.49 12.84; W 3.64 3.08 -12.08; W 3.64 3.08 12.08; W 1.40 -3.39 -12.84; W 1.40 -3.39 12.84; W 3.64 0.49 -12.84; W 3.64 0.49 12.84; W -3.08 -3.39 -12.84; W -3.08 -3.39 12.84; W -0.84 -2.10 -14.08; W 1.40 1.79 -14.08; W -3.08 1.79 -14.08; W -5.32 -2.10 -14.08"}, "run_times": ["relaxations with the learned potential PET-MAD, which propose the guest's sites, 3 runs (120 to 128 atoms): 58 to 179 s each on 16 vCPUs (AMD EPYC).", "r²SCAN relaxation, 14 runs (120 to 129 atoms): 101 to 482 s each on 8 vCPUs (AMD EPYC).", "r²SCAN single point, with a search for lower electronic states, in the DFT code, 2 runs (121 to 128 atoms): 259 to 695 s each on 16 vCPUs (AMD EPYC).", "r²SCAN single point, with a search for lower electronic states, in the DFT code, 5 runs (120 to 129 atoms): 32 to 42 s each on one H200.", "PBEsol stresses of the perfect crystal, for its lattice, in the DFT code (1 atoms): 4 s on 16 vCPUs (AMD EPYC).", "PBEsol single point, with a search for lower electronic states, in the DFT code (129 atoms): 13 s on one H100.", "PBEsol single point, with a search for lower electronic states, in the DFT code, 3 runs (120 to 128 atoms): 15 to 31 s each on one H200.", "RPBE stresses of the perfect crystal, for its lattice, in the DFT code (1 atoms): 5 s on 16 vCPUs (AMD EPYC).", "RPBE single point, with a search for lower electronic states, in the DFT code, 4 runs (120 to 129 atoms): 14 to 29 s each on one H200.", "r²SCAN single point, with a search for lower electronic states, in the DFT code, 2 runs (120 to 121 atoms): 37 to 56 s each on one H100.", "PBEsol single point, with a search for lower electronic states, in the DFT code, 2 runs (120 to 121 atoms): 411 to 593 s each on 16 vCPUs (AMD EPYC).", "RPBE single point, with a search for lower electronic states, in the DFT code, 2 runs (120 to 121 atoms): 458 to 469 s each on 16 vCPUs (AMD EPYC)."]}